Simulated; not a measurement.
{"series": "A free film of β (C2/m) Ga2O3 with (001) faces, 6 layers of cations thick, in a 2×1 cell, at its crystal's own lattice, with n × (HF taken up) on each face of the cell", "what_changes": "the number n", "about": "These values are gathered from the members' own records, and the series may have further members that aren't given here. A pair of members is compared in the methods that have both. The methods disagree on it if two put it in opposite orders, each by more than any stated margin, and it's otherwise too close to tell if one is within that margin. Signs are counted likewise. A percentage is null where the mean size is within the margin. Agreement between methods doesn't show that they're right.", "quantities": [{"quantity": "the mean surface energy of its two faces, against free HF at 0 K, in J/m²", "methods_and_checks": ["Single points, in VASP unless another code is named, on r²SCAN+rVV10 structures that the learned potential PET-MAD searched, at 0 K with static nuclei. One-shot HSE06 is HSE06's energy and levels on r²SCAN+rVV10's orbitals, without self-consistency. It hasn't been checked against measurements. A search with twice the effort, from another seed, found a lower form, by over 0.02 J/m², in 3 of 34 films with an ending or moved ions that keep their phase. The largest gain was 0.09 J/m², or 8% of their mean surface energy. The records give the forms so found, but a film with no such start may have missed as much."], "members": [{"member": "n = 2", "note": "It lies on another cut of the crystal than the one that breaks the fewest bonds, on which it ended higher or left its phase. Like films may lie on either cut, and a difference between them can be mainly due to that.", "r²SCAN+rVV10": -0.435, "r²SCAN": -0.559, "PBEsol": -0.49, "LDA": -0.606, "one-shot HSE06": -0.529}, {"member": "n = 4", "note": "It lies on another cut of the crystal than the one that breaks the fewest bonds, on which it ended higher or left its phase. Like films may lie on either cut, and a difference between them can be mainly due to that. Some of its molecules are on no cation, and its levels depend on how those are turned, so they aren't compared.", "r²SCAN+rVV10": -1.074, "r²SCAN": -1.154, "PBEsol": -1.031, "LDA": -1.347, "one-shot HSE06": -1.036}], "agreement": {"margin": 0.02, "all methods": {"on_each_member's_sign": {"agree": 2, "disagree": 0}, "on_each_pair's_order": {"agree": 1, "disagree": 0}}, "r²SCAN against r²SCAN+rVV10": {"on_each_member's_sign": {"agree": 2, "disagree": 0}, "on_each_pair's_order": {"agree": 1, "disagree": 0}, "mean_difference": -0.102, "mean_absolute_difference_as_percent_of_the_mean_size": 13.5, "mean_absolute_difference_in_changes_between_members_as_percent_of_their_mean_size": 6.9}, "PBEsol against r²SCAN+rVV10": {"on_each_member's_sign": {"agree": 2, "disagree": 0}, "on_each_pair's_order": {"agree": 1, "disagree": 0}, "mean_difference": -0.006, "mean_absolute_difference_as_percent_of_the_mean_size": 6.5, "mean_absolute_difference_in_changes_between_members_as_percent_of_their_mean_size": 15.3}, "LDA against r²SCAN+rVV10": {"on_each_member's_sign": {"agree": 2, "disagree": 0}, "on_each_pair's_order": {"agree": 1, "disagree": 0}, "mean_difference": -0.222, "mean_absolute_difference_as_percent_of_the_mean_size": 29.4, "mean_absolute_difference_in_changes_between_members_as_percent_of_their_mean_size": 16.0}, "one-shot HSE06 against r²SCAN+rVV10": {"on_each_member's_sign": {"agree": 2, "disagree": 0}, "on_each_pair's_order": {"agree": 1, "disagree": 0}, "mean_difference": -0.028, "mean_absolute_difference_as_percent_of_the_mean_size": 8.7, "mean_absolute_difference_in_changes_between_members_as_percent_of_their_mean_size": 20.7}}}, {"quantity": "the film's energy over the compound's usual crystal, against free HF at 0 K, in meV per cation", "methods_and_checks": ["Single points, in VASP unless another code is named, on r²SCAN+rVV10 structures that the learned potential PET-MAD searched, at 0 K with static nuclei. One-shot HSE06 is HSE06's energy and levels on r²SCAN+rVV10's orbitals, without self-consistency. It hasn't been checked against measurements. A search with twice the effort, from another seed, found a lower form, by over 0.02 J/m², in 3 of 34 films with an ending or moved ions that keep their phase. The largest gain was 0.09 J/m², or 8% of their mean surface energy. The records give the forms so found, but a film with no such start may have missed as much."], "members": [{"member": "n = 2", "note": "It lies on another cut of the crystal than the one that breaks the fewest bonds, on which it ended higher or left its phase. Like films may lie on either cut, and a difference between them can be mainly due to that.", "r²SCAN+rVV10": -84.2, "r²SCAN": -108.4, "PBEsol": -95.0, "LDA": -117.4, "one-shot HSE06": -102.5}, {"member": "n = 4", "note": "It lies on another cut of the crystal than the one that breaks the fewest bonds, on which it ended higher or left its phase. Like films may lie on either cut, and a difference between them can be mainly due to that. Some of its molecules are on no cation, and its levels depend on how those are turned, so they aren't compared.", "r²SCAN+rVV10": -208.1, "r²SCAN": -223.6, "PBEsol": -199.8, "LDA": -261.1, "one-shot HSE06": -200.7}], "agreement": {"margin": 3.0, "all methods": {"on_each_member's_sign": {"agree": 2, "disagree": 0}, "on_each_pair's_order": {"agree": 1, "disagree": 0}}, "r²SCAN against r²SCAN+rVV10": {"on_each_member's_sign": {"agree": 2, "disagree": 0}, "on_each_pair's_order": {"agree": 1, "disagree": 0}, "mean_difference": -19.9, "mean_absolute_difference_as_percent_of_the_mean_size": 13.6, "mean_absolute_difference_in_changes_between_members_as_percent_of_their_mean_size": 7.0}, "PBEsol against r²SCAN+rVV10": {"on_each_member's_sign": {"agree": 2, "disagree": 0}, "on_each_pair's_order": {"agree": 1, "disagree": 0}, "mean_difference": -1.25, "mean_absolute_difference_as_percent_of_the_mean_size": 6.5, "mean_absolute_difference_in_changes_between_members_as_percent_of_their_mean_size": 15.4}, "LDA against r²SCAN+rVV10": {"on_each_member's_sign": {"agree": 2, "disagree": 0}, "on_each_pair's_order": {"agree": 1, "disagree": 0}, "mean_difference": -43.1, "mean_absolute_difference_as_percent_of_the_mean_size": 29.5, "mean_absolute_difference_in_changes_between_members_as_percent_of_their_mean_size": 16.0}, "one-shot HSE06 against r²SCAN+rVV10": {"on_each_member's_sign": {"agree": 2, "disagree": 0}, "on_each_pair's_order": {"agree": 1, "disagree": 0}, "mean_difference": -5.45, "mean_absolute_difference_as_percent_of_the_mean_size": 8.8, "mean_absolute_difference_in_changes_between_members_as_percent_of_their_mean_size": 20.7}}}, {"quantity": "the energy of the change from the bare film, against free HF at 0 K, in eV for each (HF taken up)", "methods_and_checks": ["Single points, in VASP unless another code is named, on r²SCAN+rVV10 structures that the learned potential PET-MAD searched, at 0 K with static nuclei. One-shot HSE06 is HSE06's energy and levels on r²SCAN+rVV10's orbitals, without self-consistency. It hasn't been checked against measurements. A search with twice the effort, from another seed, found a lower form, by over 0.02 J/m², in 3 of 34 films with an ending or moved ions that keep their phase. The largest gain was 0.09 J/m², or 8% of their mean surface energy. The records give the forms so found, but a film with no such start may have missed as much."], "members": [{"member": "n = 2", "note": "It lies on another cut of the crystal than the one that breaks the fewest bonds, on which it ended higher or left its phase. Like films may lie on either cut, and a difference between them can be mainly due to that.", "r²SCAN+rVV10": -2.358, "r²SCAN": -2.231, "PBEsol": -2.002, "LDA": -2.388, "one-shot HSE06": -1.973}, {"member": "n = 4", "note": "It lies on another cut of the crystal than the one that breaks the fewest bonds, on which it ended higher or left its phase. Like films may lie on either cut, and a difference between them can be mainly due to that. Some of its molecules are on no cation, and its levels depend on how those are turned, so they aren't compared.", "r²SCAN+rVV10": -1.551, "r²SCAN": -1.461, "PBEsol": -1.315, "LDA": -1.625, "one-shot HSE06": -1.281}], "agreement": {"margin": 0.03, "all methods": {"on_each_member's_sign": {"agree": 2, "disagree": 0}, "on_each_pair's_order": {"agree": 1, "disagree": 0}}, "r²SCAN against r²SCAN+rVV10": {"on_each_member's_sign": {"agree": 2, "disagree": 0}, "on_each_pair's_order": {"agree": 1, "disagree": 0}, "mean_difference": 0.109, "mean_absolute_difference_as_percent_of_the_mean_size": 5.6, "mean_absolute_difference_in_changes_between_members_as_percent_of_their_mean_size": 4.6}, "PBEsol against r²SCAN+rVV10": {"on_each_member's_sign": {"agree": 2, "disagree": 0}, "on_each_pair's_order": {"agree": 1, "disagree": 0}, "mean_difference": 0.296, "mean_absolute_difference_as_percent_of_the_mean_size": 15.1, "mean_absolute_difference_in_changes_between_members_as_percent_of_their_mean_size": 14.9}, "LDA against r²SCAN+rVV10": {"on_each_member's_sign": {"agree": 2, "disagree": 0}, "on_each_pair's_order": {"agree": 1, "disagree": 0}, "mean_difference": -0.052, "mean_absolute_difference_as_percent_of_the_mean_size": 2.7, "mean_absolute_difference_in_changes_between_members_as_percent_of_their_mean_size": 5.5}, "one-shot HSE06 against r²SCAN+rVV10": {"on_each_member's_sign": {"agree": 2, "disagree": 0}, "on_each_pair's_order": {"agree": 1, "disagree": 0}, "mean_difference": 0.328, "mean_absolute_difference_as_percent_of_the_mean_size": 16.8, "mean_absolute_difference_in_changes_between_members_as_percent_of_their_mean_size": 14.3}}}, {"quantity": "the mean surface stress, in N/m", "methods_and_checks": ["Single points, in VASP unless another code is named, on r²SCAN+rVV10 structures that the learned potential PET-MAD searched, at 0 K with static nuclei. One-shot HSE06 is HSE06's energy and levels on r²SCAN+rVV10's orbitals, without self-consistency. It hasn't been checked against measurements. A search with twice the effort, from another seed, found a lower form, by over 0.02 J/m², in 3 of 34 films with an ending or moved ions that keep their phase. The largest gain was 0.09 J/m², or 8% of their mean surface energy. The records give the forms so found, but a film with no such start may have missed as much."], "members": [{"member": "n = 2", "note": "It lies on another cut of the crystal than the one that breaks the fewest bonds, on which it ended higher or left its phase. Like films may lie on either cut, and a difference between them can be mainly due to that.", "r²SCAN+rVV10": -0.46}, {"member": "n = 4", "note": "It lies on another cut of the crystal than the one that breaks the fewest bonds, on which it ended higher or left its phase. Like films may lie on either cut, and a difference between them can be mainly due to that. Some of its molecules are on no cation, and its levels depend on how those are turned, so they aren't compared.", "r²SCAN+rVV10": -0.79}]}]}